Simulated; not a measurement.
{"formula": "YMg5Ni2", "space_group": "Immm", "property": "Bader charges", "method": {"name": "r²SCAN, with Bader's analysis of the density", "program": "our DFT code", "known_error": "In our tests on over 100 crystals, our DFT code's and VASP's mean charges of an element differed by 0.01 e in the median, and by about 0.3 e at most, in perchlorates, where our DFT code's match a calculation with all the electrons."}, "notes": ["Sites are numbered by element in the order of the structure's list, and are given only where an element's atoms differ by 0.05 e or more.", "A Bader charge is not an oxidation state: in a salt it's usually smaller, and in an alloy it also counts how the atoms share the space.", "Our own script averages the atoms' charges, and gives any maximum of the density on a bond between two like atoms of a non-metal or metalloid to those atoms.", "Electrons between the atoms, as in an electride, count as an atom's unless the density has a maximum there."], "values": {"mean_charges_e": {"Y": 1.59, "Mg": 1.18, "Ni": -3.75}, "charges_of_unlike_sites_e": {"Mg1": 1.03, "Mg2": 1.22}, "mean_basin_volumes_Å3": {"Y": 18.9, "Mg": 10.0, "Ni": 44.5}}, "structure": {"cell": {"a": 4.093, "b": 8.083, "c": 9.535}, "sites": [["Y", "2a", 0, 0, 0], ["Mg", "2d", 0.5, 0, 0.5], ["Mg", "8l", 0, 0.1846, 0.3358], ["Ni", "4j", 0.5, 0, 0.2252]], "relaxed_in": "r²SCAN", "starting_structure": "a guess, made by putting other elements into a known structure and scaling its cell"}, "ground_state": {"method": "r²SCAN", "program": "our DFT code", "energy_above_hull_meV_per_atom": 68, "magnetic_order": "none"}, "run_times": {"this_property": ["Our DFT code, r²SCAN single point with Bader charges (8 atoms, 576 k-points): 31 s on 4 vCPUs (AMD EPYC)."]}}